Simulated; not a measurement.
{"title": "Electromigration through the bulk of Ru2Si: activation energies and diffusion coefficients", "crystal": {"formula": "Ru2Si", "structure": "space group Pnma", "space group": "Pnma (62)", "r²SCAN conventional cell's edges in Å, and its angles": [5.265, 4.005, 7.392, 90.0, 90.0, 90.0]}, "method": "Plane-wave PAW DFT in our DFT code, in a periodic cell of 96 sites, at the perfect crystal's lattice at 0 K, with no spin–orbit coupling or zero-point energy. The learned potential PET-MAD proposed the starting structures, and gives none of the values. Structures and vibrations are r²SCAN's, without spin, with 0.25 eV of Gaussian smearing and k-points about 0.24 Å⁻¹ apart. Energies are single points on an interpolated mesh that is three times as fine, extrapolated from 0.15 eV of smearing to none, each with a search for lower electronic and magnetic states at 0.39 Å⁻¹. PBEsol and RPBE take those structures, scaled to their own volumes of the crystal. The smooth cutoff's middle is 450 eV in r²SCAN and 360 eV in the others. Each energy is corrected to zero pressure, by r²SCAN's stress and bulk modulus. Saddles are from climbing-image elastic bands, and each carrier counts only the lowest routes that were found.", "lab_check": "This method missed its lab check. The main method differed from the measured values of 12 energies of vacancies' formation and migration by 12% on average; 5 elements' activation energies of self-diffusion by 3% on average; 5 elements' diffusion coefficients at high temperatures by a factor of 6.9 on average (all too low); 7 tracers' activation energies in compounds by 27% on average (5 too high); and 4 tracers' diffusion coefficients in compounds by a factor of 110 on average (all too low). Those are in Al, Co, Cu, Mo, MoSi2, Ni2Si, Ni3Al, NiAl, TiAl and W, and we found no firm value for Ru, Rh or Ir. Only the compounds' tracers were outside our limits. Compounds were taken as exactly stoichiometric, though a slight excess of one element can move their energies by more than these misses.", "our_tests": "In r²SCAN, in five or six crystals of high symmetry, cells of over twice the size moved 24 single defects' formation energies by 2% on average (0.13 eV at most), and 10 vacancies' barriers by 2% (0.08 eV). One of those cells' 9 searches for an interstitial missed its lowest form, by 0.2 eV. Denser k-points moved such energies by under 1% on average, and prefactors by up to threefold. A second search, on another potential, repeated 20 of 20 defects' barriers, and VASP's single points differed on 13 by under 1% on average (0.04 eV at most). A search can still miss a lower form or route. ", "about": "A current moves atoms by biasing their diffusion, and this gives that diffusion through the bulk, from the listed carriers alone. Their walks' count of parallel paths can be threefold off. A narrow line's surfaces and boundaries are usually faster. An activation energy is the slope of an Arrhenius plot at 300 °C, and includes the carrier's formation. An element's D is its drift speed under a unit force on its atoms, times kT. It counts only net transport. Cycles that swap like atoms add nothing to it, so a tracer can diffuse many times faster, with a lower activation energy. The faster element's drift first changes the composition, while a void needs whole formula units to leave, whose D is that with the composition kept. The divacancy has one vacancy of each element, and an antisite's vacancy is on the sites that the antisite has joined. Defects are dilute and in equilibrium, which a real film may be far from at 400 °C or less. All methods take their entropies from r²SCAN's classical harmonic vibrations, with any under 1.0 THz raised to that, and with an even thermal expansion to first order. Electrons' and spins' entropies are left out. A compound's formation energies are effective ones: the slope of the Arrhenius plot of a defect's number at 300 °C, at a fixed composition, which is about zero for the defect that holds an excess. An excess of either element is held in solution, though a real crystal may shed it as another phase. The temperatures stand for a working chip, an accelerated test and the hottest step in making its wiring, at zero pressure. The current's force isn't calculated here.", "carriers that rest as other defects, in r²SCAN": {"Si vacancy": "Ru vacancy and Ru on Si's site", "Ru antisite with a vacancy": "Ru vacancy and 2 × Ru on Si's site", "divacancy": "2 × Ru vacancy and Ru on Si's site", "Ru interstitial": "Ru on Si's site and Si interstitial"}, "by composition": {"stoichiometric": {"along a": {"each carrier's activation energy at its limiting saddle, eV": {"Ru vacancy": {"r²SCAN": 3.24, "PBEsol": 3.61, "RPBE": 3.04}, "Si vacancy": {"r²SCAN": 5.11, "PBEsol": 5.23, "RPBE": 4.71}, "Ru antisite with a vacancy": {"r²SCAN": 6.92, "PBEsol": 7.17, "RPBE": 6.45}, "Si antisite with a vacancy": {"r²SCAN": 3.74, "PBEsol": 4.07, "RPBE": 3.52}, "divacancy": {"r²SCAN": 5.61, "PBEsol": 5.82, "RPBE": 5.16}, "Ru interstitial": {"r²SCAN": 4.78, "PBEsol": 5.07, "RPBE": 4.48}, "Si interstitial": {"r²SCAN": 3.99, "PBEsol": 4.11, "RPBE": 3.74}}, "Ru": {"set mainly, in r²SCAN at 300 °C, by the": "Ru vacancy", "activation energy, eV": {"r²SCAN": 3.24, "PBEsol": 3.61, "RPBE": 3.04, "spread": "0.57 eV, or 17% of their mean size"}, "r²SCAN prefactor, cm²/s": 0.1, "r²SCAN activation volume, in atoms' volumes": 0.97, "log10 of D, in cm²/s": {"100 °C": {"r²SCAN": -44.7, "PBEsol": -49.7, "RPBE": -42.0, "spread": 7.7}, "300 °C": {"r²SCAN": -29.4, "PBEsol": -32.7, "RPBE": -27.7, "spread": 5.0}, "400 °C": {"r²SCAN": -25.2, "PBEsol": -27.9, "RPBE": -23.7, "spread": 4.2}}}, "Si": {"set mainly, in r²SCAN at 300 °C, by the": "Si antisite with a vacancy", "activation energy, eV": {"r²SCAN": 3.76, "PBEsol": 4.1, "RPBE": 3.54, "spread": "0.56 eV, or 15% of their mean size"}, "r²SCAN prefactor, cm²/s": 0.3, "r²SCAN activation volume, in atoms' volumes": 0.99, "log10 of D, in cm²/s": {"100 °C": {"r²SCAN": -51.2, "PBEsol": -55.1, "RPBE": -48.2, "spread": 6.9}, "300 °C": {"r²SCAN": -33.6, "PBEsol": -35.8, "RPBE": -31.6, "spread": 4.2}, "400 °C": {"r²SCAN": -28.7, "PBEsol": -30.4, "RPBE": -27.0, "spread": 3.4}}}, "whole formula units": {"set mainly, in r²SCAN at 300 °C, by the": "Si antisite with a vacancy", "activation energy, eV": {"r²SCAN": 3.76, "PBEsol": 4.1, "RPBE": 3.54, "spread": "0.56 eV, or 15% of their mean size"}, "r²SCAN prefactor, cm²/s": 0.9, "r²SCAN activation volume, in atoms' volumes": 0.99, "log10 of D, in cm²/s": {"100 °C": {"r²SCAN": -50.8, "PBEsol": -54.6, "RPBE": -47.7, "spread": 6.9}, "300 °C": {"r²SCAN": -33.1, "PBEsol": -35.3, "RPBE": -31.1, "spread": 4.2}, "400 °C": {"r²SCAN": -28.2, "PBEsol": -29.9, "RPBE": -26.5, "spread": 3.4}}}}, "along b": {"each carrier's activation energy at its limiting saddle, eV": {"Ru vacancy": {"r²SCAN": 3.0, "PBEsol": 3.26, "RPBE": 2.78}, "Si vacancy": {"r²SCAN": 4.29, "PBEsol": 4.38, "RPBE": 4.0}, "Ru antisite with a vacancy": {"r²SCAN": 6.83, "PBEsol": 7.03, "RPBE": 6.38}, "Si antisite with a vacancy": {"r²SCAN": 3.54, "PBEsol": 3.89, "RPBE": 3.33}, "divacancy": {"r²SCAN": 5.52, "PBEsol": 5.73, "RPBE": 5.1}, "Ru interstitial": {"r²SCAN": 4.56, "PBEsol": 4.82, "RPBE": 4.29}, "Si interstitial": {"r²SCAN": 3.78, "PBEsol": 3.98, "RPBE": 3.56}}, "Ru": {"set mainly, in r²SCAN at 300 °C, by the": "Ru vacancy", "activation energy, eV": {"r²SCAN": 3.0, "PBEsol": 3.26, "RPBE": 2.78, "spread": "0.48 eV, or 16% of their mean size"}, "r²SCAN prefactor, cm²/s": 0.2, "r²SCAN activation volume, in atoms' volumes": 0.88, "log10 of D, in cm²/s": {"100 °C": {"r²SCAN": -41.3, "PBEsol": -44.8, "RPBE": -38.4, "spread": 6.4}, "300 °C": {"r²SCAN": -27.1, "PBEsol": -29.4, "RPBE": -25.3, "spread": 4.1}, "400 °C": {"r²SCAN": -23.2, "PBEsol": -25.2, "RPBE": -21.6, "spread": 3.6}}}, "Si": {"set mainly, in r²SCAN at 300 °C, by the": "Si antisite with a vacancy", "activation energy, eV": {"r²SCAN": 3.57, "PBEsol": 3.95, "RPBE": 3.34, "spread": "0.60 eV, or 17% of their mean size"}, "r²SCAN prefactor, cm²/s": 0.03, "r²SCAN activation volume, in atoms' volumes": 1.0, "log10 of D, in cm²/s": {"100 °C": {"r²SCAN": -49.6, "PBEsol": -53.8, "RPBE": -46.6, "spread": 7.2}, "300 °C": {"r²SCAN": -32.9, "PBEsol": -35.2, "RPBE": -30.9, "spread": 4.3}, "400 °C": {"r²SCAN": -28.2, "PBEsol": -30.1, "RPBE": -26.5, "spread": 3.6}}}, "whole formula units": {"set mainly, in r²SCAN at 300 °C, by the": "Si antisite with a vacancy", "activation energy, eV": {"r²SCAN": 3.57, "PBEsol": 3.95, "RPBE": 3.34, "spread": "0.60 eV, or 17% of their mean size"}, "r²SCAN prefactor, cm²/s": 0.09, "r²SCAN activation volume, in atoms' volumes": 1.0, "log10 of D, in cm²/s": {"100 °C": {"r²SCAN": -49.1, "PBEsol": -53.3, "RPBE": -46.1, "spread": 7.2}, "300 °C": {"r²SCAN": -32.4, "PBEsol": -34.7, "RPBE": -30.5, "spread": 4.2}, "400 °C": {"r²SCAN": -27.7, "PBEsol": -29.6, "RPBE": -26.1, "spread": 3.5}}}}, "along c": {"each carrier's activation energy at its limiting saddle, eV": {"Ru vacancy": {"r²SCAN": 3.24, "PBEsol": 3.66, "RPBE": 3.04}, "Si vacancy": {"r²SCAN": 5.11, "PBEsol": 5.16, "RPBE": 4.71}, "Ru antisite with a vacancy": {"r²SCAN": 6.92, "PBEsol": 7.17, "RPBE": 6.45}, "Si antisite with a vacancy": {"r²SCAN": 3.74, "PBEsol": 4.07, "RPBE": 3.52}, "divacancy": {"r²SCAN": 5.61, "PBEsol": 5.82, "RPBE": 5.16}, "Ru interstitial": {"r²SCAN": 4.57, "PBEsol": 4.82, "RPBE": 4.29}, "Si interstitial": {"r²SCAN": 3.9, "PBEsol": 4.03, "RPBE": 3.64}}, "Ru": {"set mainly, in r²SCAN at 300 °C, by the": "Ru vacancy", "activation energy, eV": {"r²SCAN": 3.22, "PBEsol": 3.65, "RPBE": 3.02, "spread": "0.63 eV, or 19% of their mean size"}, "r²SCAN prefactor, cm²/s": 0.1, "r²SCAN activation volume, in atoms' volumes": 0.98, "log10 of D, in cm²/s": {"100 °C": {"r²SCAN": -44.4, "PBEsol": -50.5, "RPBE": -41.9, "spread": 8.6}, "300 °C": {"r²SCAN": -29.2, "PBEsol": -33.3, "RPBE": -27.7, "spread": 5.6}, "400 °C": {"r²SCAN": -25.0, "PBEsol": -28.5, "RPBE": -23.8, "spread": 4.7}}}, "Si": {"set mainly, in r²SCAN at 300 °C, by the": "Si antisite with a vacancy", "activation energy, eV": {"r²SCAN": 3.75, "PBEsol": 4.0, "RPBE": 3.53, "spread": "0.47 eV, or 12% of their mean size"}, "r²SCAN prefactor, cm²/s": 0.6, "r²SCAN activation volume, in atoms' volumes": 0.91, "log10 of D, in cm²/s": {"100 °C": {"r²SCAN": -50.9, "PBEsol": -54.0, "RPBE": -47.9, "spread": 6.1}, "300 °C": {"r²SCAN": -33.3, "PBEsol": -35.1, "RPBE": -31.2, "spread": 3.9}, "400 °C": {"r²SCAN": -28.4, "PBEsol": -29.9, "RPBE": -26.6, "spread": 3.3}}}, "whole formula units": {"set mainly, in r²SCAN at 300 °C, by the": "Si antisite with a vacancy", "activation energy, eV": {"r²SCAN": 3.75, "PBEsol": 3.99, "RPBE": 3.53, "spread": "0.46 eV, or 12% of their mean size"}, "r²SCAN prefactor, cm²/s": 2.0, "r²SCAN activation volume, in atoms' volumes": 0.91, "log10 of D, in cm²/s": {"100 °C": {"r²SCAN": -50.5, "PBEsol": -53.5, "RPBE": -47.4, "spread": 6.1}, "300 °C": {"r²SCAN": -32.8, "PBEsol": -34.7, "RPBE": -30.7, "spread": 4.0}, "400 °C": {"r²SCAN": -27.9, "PBEsol": -29.5, "RPBE": -26.1, "spread": 3.4}}}}}, "0.2 at.% more Ru": {"along a": {"each carrier's activation energy at its limiting saddle, eV": {"Ru vacancy": {"r²SCAN": 3.59, "PBEsol": 3.95, "RPBE": 3.38}, "Si vacancy": {"r²SCAN": 4.4, "PBEsol": 4.54, "RPBE": 4.04}, "Ru antisite with a vacancy": {"r²SCAN": 5.15, "PBEsol": 5.44, "RPBE": 4.78}, "Si antisite with a vacancy": {"r²SCAN": 5.16, "PBEsol": 5.46, "RPBE": 4.86}, "divacancy": {"r²SCAN": 5.25, "PBEsol": 5.47, "RPBE": 4.82}, "Ru interstitial": {"r²SCAN": 4.42, "PBEsol": 4.72, "RPBE": 4.15}, "Si interstitial": {"r²SCAN": 4.7, "PBEsol": 4.81, "RPBE": 4.41}}, "Ru": {"set mainly, in r²SCAN at 300 °C, by the": "Ru vacancy", "activation energy, eV": {"r²SCAN": 3.59, "PBEsol": 3.95, "RPBE": 3.38, "spread": "0.58 eV, or 16% of their mean size"}, "r²SCAN prefactor, cm²/s": 1.0, "r²SCAN activation volume, in atoms' volumes": 1.01, "log10 of D, in cm²/s": {"100 °C": {"r²SCAN": -48.4, "PBEsol": -53.3, "RPBE": -45.5, "spread": 7.8}, "300 °C": {"r²SCAN": -31.5, "PBEsol": -34.6, "RPBE": -29.6, "spread": 5.0}, "400 °C": {"r²SCAN": -26.8, "PBEsol": -29.5, "RPBE": -25.2, "spread": 4.3}}}, "Si": {"set mainly, in r²SCAN at 300 °C, by the": "Si interstitial", "shares in that control, as d ln D / d ln(the carrier's rate)": {"Si vacancy": 0.33, "Si interstitial": 0.67}, "activation energy, eV": {"r²SCAN": 4.59, "PBEsol": 4.78, "RPBE": 4.18, "spread": "0.60 eV, or 13% of their mean size"}, "r²SCAN prefactor, cm²/s": 40.0, "r²SCAN activation volume, in atoms' volumes": 0.56, "log10 of D, in cm²/s": {"100 °C": {"r²SCAN": -59.9, "PBEsol": -62.1, "RPBE": -55.2, "spread": 6.9}, "300 °C": {"r²SCAN": -38.7, "PBEsol": -39.8, "RPBE": -36.0, "spread": 3.8}, "400 °C": {"r²SCAN": -32.7, "PBEsol": -33.6, "RPBE": -30.5, "spread": 3.1}}}, "whole formula units": {"set mainly, in r²SCAN at 300 °C, by the": "Si interstitial", "shares in that control, as d ln D / d ln(the carrier's rate)": {"Si vacancy": 0.33, "Si interstitial": 0.67}, "activation energy, eV": {"r²SCAN": 4.59, "PBEsol": 4.78, "RPBE": 4.18, "spread": "0.60 eV, or 13% of their mean size"}, "r²SCAN prefactor, cm²/s": 100.0, "r²SCAN activation volume, in atoms' volumes": 0.56, "log10 of D, in cm²/s": {"100 °C": {"r²SCAN": -59.4, "PBEsol": -61.6, "RPBE": -54.7, "spread": 6.9}, "300 °C": {"r²SCAN": -38.3, "PBEsol": -39.3, "RPBE": -35.5, "spread": 3.8}, "400 °C": {"r²SCAN": -32.2, "PBEsol": -33.1, "RPBE": -30.0, "spread": 3.1}}}}, "along b": {"each carrier's activation energy at its limiting saddle, eV": {"Ru vacancy": {"r²SCAN": 3.35, "PBEsol": 3.6, "RPBE": 3.11}, "Si vacancy": {"r²SCAN": 3.58, "PBEsol": 3.69, "RPBE": 3.33}, "Ru antisite with a vacancy": {"r²SCAN": 5.06, "PBEsol": 5.3, "RPBE": 4.71}, "Si antisite with a vacancy": {"r²SCAN": 4.95, "PBEsol": 5.27, "RPBE": 4.66}, "divacancy": {"r²SCAN": 5.16, "PBEsol": 5.39, "RPBE": 4.77}, "Ru interstitial": {"r²SCAN": 4.21, "PBEsol": 4.48, "RPBE": 3.96}, "Si interstitial": {"r²SCAN": 4.48, "PBEsol": 4.67, "RPBE": 4.23}}, "Ru": {"set mainly, in r²SCAN at 300 °C, by the": "Ru vacancy", "activation energy, eV": {"r²SCAN": 3.35, "PBEsol": 3.6, "RPBE": 3.12, "spread": "0.49 eV, or 15% of their mean size"}, "r²SCAN prefactor, cm²/s": 2.0, "r²SCAN activation volume, in atoms' volumes": 0.91, "log10 of D, in cm²/s": {"100 °C": {"r²SCAN": -45.0, "PBEsol": -48.4, "RPBE": -41.8, "spread": 6.6}, "300 °C": {"r²SCAN": -29.2, "PBEsol": -31.4, "RPBE": -27.2, "spread": 4.2}, "400 °C": {"r²SCAN": -24.8, "PBEsol": -26.7, "RPBE": -23.1, "spread": 3.6}}}, "Si": {"set mainly, in r²SCAN at 300 °C, by the": "Si vacancy", "activation energy, eV": {"r²SCAN": 3.58, "PBEsol": 3.69, "RPBE": 3.33, "spread": "0.36 eV, or 10% of their mean size"}, "r²SCAN prefactor, cm²/s": 0.03, "r²SCAN activation volume, in atoms' volumes": 0.57, "log10 of D, in cm²/s": {"100 °C": {"r²SCAN": -49.9, "PBEsol": -51.4, "RPBE": -46.5, "spread": 4.9}, "300 °C": {"r²SCAN": -33.0, "PBEsol": -34.0, "RPBE": -30.8, "spread": 3.2}, "400 °C": {"r²SCAN": -28.4, "PBEsol": -29.1, "RPBE": -26.5, "spread": 2.6}}}, "whole formula units": {"set mainly, in r²SCAN at 300 °C, by the": "Si vacancy", "activation energy, eV": {"r²SCAN": 3.58, "PBEsol": 3.69, "RPBE": 3.33, "spread": "0.36 eV, or 10% of their mean size"}, "r²SCAN prefactor, cm²/s": 0.09, "r²SCAN activation volume, in atoms' volumes": 0.57, "log10 of D, in cm²/s": {"100 °C": {"r²SCAN": -49.4, "PBEsol": -50.9, "RPBE": -46.0, "spread": 4.9}, "300 °C": {"r²SCAN": -32.6, "PBEsol": -33.5, "RPBE": -30.3, "spread": 3.2}, "400 °C": {"r²SCAN": -27.9, "PBEsol": -28.7, "RPBE": -26.0, "spread": 2.7}}}}, "along c": {"each carrier's activation energy at its limiting saddle, eV": {"Ru vacancy": {"r²SCAN": 3.59, "PBEsol": 4.0, "RPBE": 3.38}, "Si vacancy": {"r²SCAN": 4.4, "PBEsol": 4.47, "RPBE": 4.04}, "Ru antisite with a vacancy": {"r²SCAN": 5.15, "PBEsol": 5.44, "RPBE": 4.78}, "Si antisite with a vacancy": {"r²SCAN": 5.16, "PBEsol": 5.46, "RPBE": 4.86}, "divacancy": {"r²SCAN": 5.25, "PBEsol": 5.47, "RPBE": 4.82}, "Ru interstitial": {"r²SCAN": 4.22, "PBEsol": 4.48, "RPBE": 3.96}, "Si interstitial": {"r²SCAN": 4.61, "PBEsol": 4.72, "RPBE": 4.31}}, "Ru": {"set mainly, in r²SCAN at 300 °C, by the": "Ru vacancy", "activation energy, eV": {"r²SCAN": 3.57, "PBEsol": 4.0, "RPBE": 3.35, "spread": "0.64 eV, or 18% of their mean size"}, "r²SCAN prefactor, cm²/s": 1.0, "r²SCAN activation volume, in atoms' volumes": 1.02, "log10 of D, in cm²/s": {"100 °C": {"r²SCAN": -48.1, "PBEsol": -54.1, "RPBE": -45.4, "spread": 8.7}, "300 °C": {"r²SCAN": -31.3, "PBEsol": -35.3, "RPBE": -29.6, "spread": 5.7}, "400 °C": {"r²SCAN": -26.6, "PBEsol": -30.1, "RPBE": -25.2, "spread": 4.9}}}, "Si": {"set mainly, in r²SCAN at 300 °C, by the": "Si interstitial", "activation energy, eV": {"r²SCAN": 4.56, "PBEsol": 4.63, "RPBE": 4.21, "spread": "0.42 eV, or 9% of their mean size"}, "r²SCAN prefactor, cm²/s": 100.0, "r²SCAN activation volume, in atoms' volumes": 0.58, "log10 of D, in cm²/s": {"100 °C": {"r²SCAN": -59.3, "PBEsol": -60.6, "RPBE": -54.9, "spread": 5.7}, "300 °C": {"r²SCAN": -38.0, "PBEsol": -39.0, "RPBE": -35.3, "spread": 3.7}, "400 °C": {"r²SCAN": -32.0, "PBEsol": -33.0, "RPBE": -29.8, "spread": 3.2}}}, "whole formula units": {"set mainly, in r²SCAN at 300 °C, by the": "Si interstitial", "activation energy, eV": {"r²SCAN": 4.56, "PBEsol": 4.63, "RPBE": 4.21, "spread": "0.42 eV, or 9% of their mean size"}, "r²SCAN prefactor, cm²/s": 400.0, "r²SCAN activation volume, in atoms' volumes": 0.58, "log10 of D, in cm²/s": {"100 °C": {"r²SCAN": -58.9, "PBEsol": -60.1, "RPBE": -54.4, "spread": 5.7}, "300 °C": {"r²SCAN": -37.5, "PBEsol": -38.6, "RPBE": -34.9, "spread": 3.7}, "400 °C": {"r²SCAN": -31.6, "PBEsol": -32.5, "RPBE": -29.4, "spread": 3.1}}}}}, "0.2 at.% more Si": {"along a": {"each carrier's activation energy at its limiting saddle, eV": {"Ru vacancy": {"r²SCAN": 2.89, "PBEsol": 3.26, "RPBE": 2.71}, "Si vacancy": {"r²SCAN": 5.81, "PBEsol": 5.92, "RPBE": 5.37}, "Ru antisite with a vacancy": {"r²SCAN": 8.69, "PBEsol": 8.9, "RPBE": 8.12}, "Si antisite with a vacancy": {"r²SCAN": 2.33, "PBEsol": 2.69, "RPBE": 2.19}, "divacancy": {"r²SCAN": 5.96, "PBEsol": 6.17, "RPBE": 5.49}, "Ru interstitial": {"r²SCAN": 5.13, "PBEsol": 5.41, "RPBE": 4.82}, "Si interstitial": {"r²SCAN": 3.29, "PBEsol": 3.42, "RPBE": 3.08}}, "Ru": {"set mainly, in r²SCAN at 300 °C, by the": "Si antisite with a vacancy", "activation energy, eV": {"r²SCAN": 2.33, "PBEsol": 2.69, "RPBE": 2.19, "spread": "0.50 eV, or 21% of their mean size"}, "r²SCAN prefactor, cm²/s": 3e-05, "r²SCAN activation volume, in atoms' volumes": 0.88, "log10 of D, in cm²/s": {"100 °C": {"r²SCAN": -36.0, "PBEsol": -40.9, "RPBE": -34.1, "spread": 6.8}, "300 °C": {"r²SCAN": -25.0, "PBEsol": -28.2, "RPBE": -23.8, "spread": 4.4}, "400 °C": {"r²SCAN": -22.0, "PBEsol": -24.7, "RPBE": -20.9, "spread": 3.8}}}, "Si": {"set mainly, in r²SCAN at 300 °C, by the": "Si antisite with a vacancy", "activation energy, eV": {"r²SCAN": 2.33, "PBEsol": 2.69, "RPBE": 2.19, "spread": "0.51 eV, or 21% of their mean size"}, "r²SCAN prefactor, cm²/s": 1e-05, "r²SCAN activation volume, in atoms' volumes": 0.88, "log10 of D, in cm²/s": {"100 °C": {"r²SCAN": -36.3, "PBEsol": -41.2, "RPBE": -34.4, "spread": 6.8}, "300 °C": {"r²SCAN": -25.3, "PBEsol": -28.5, "RPBE": -24.1, "spread": 4.4}, "400 °C": {"r²SCAN": -22.3, "PBEsol": -25.0, "RPBE": -21.2, "spread": 3.8}}}, "whole formula units": {"set mainly, in r²SCAN at 300 °C, by the": "Ru vacancy", "activation energy, eV": {"r²SCAN": 2.88, "PBEsol": 3.28, "RPBE": 2.71, "spread": "0.57 eV, or 19% of their mean size"}, "r²SCAN prefactor, cm²/s": 0.004, "r²SCAN activation volume, in atoms' volumes": 0.94, "log10 of D, in cm²/s": {"100 °C": {"r²SCAN": -41.4, "PBEsol": -46.4, "RPBE": -39.0, "spread": 7.4}, "300 °C": {"r²SCAN": -27.8, "PBEsol": -31.0, "RPBE": -26.2, "spread": 4.8}, "400 °C": {"r²SCAN": -24.0, "PBEsol": -26.7, "RPBE": -22.7, "spread": 4.0}}}}, "along b": {"each carrier's activation energy at its limiting saddle, eV": {"Ru vacancy": {"r²SCAN": 2.64, "PBEsol": 2.91, "RPBE": 2.45}, "Si vacancy": {"r²SCAN": 5.0, "PBEsol": 5.07, "RPBE": 4.66}, "Ru antisite with a vacancy": {"r²SCAN": 8.6, "PBEsol": 8.76, "RPBE": 8.05}, "Si antisite with a vacancy": {"r²SCAN": 2.12, "PBEsol": 2.51, "RPBE": 1.99}, "divacancy": {"r²SCAN": 5.87, "PBEsol": 6.08, "RPBE": 5.44}, "Ru interstitial": {"r²SCAN": 4.92, "PBEsol": 5.17, "RPBE": 4.62}, "Si interstitial": {"r²SCAN": 3.07, "PBEsol": 3.28, "RPBE": 2.9}}, "Ru": {"set mainly, in r²SCAN at 300 °C, by the": "Si antisite with a vacancy", "activation energy, eV": {"r²SCAN": 2.2, "PBEsol": 2.72, "RPBE": 2.14, "spread": "0.58 eV, or 24% of their mean size"}, "r²SCAN prefactor, cm²/s": 1e-05, "r²SCAN activation volume, in atoms' volumes": 0.95, "log10 of D, in cm²/s": {"100 °C": {"r²SCAN": -34.3, "PBEsol": -39.3, "RPBE": -32.4, "spread": 6.9}, "300 °C": {"r²SCAN": -24.3, "PBEsol": -27.2, "RPBE": -22.9, "spread": 4.3}, "400 °C": {"r²SCAN": -21.3, "PBEsol": -23.5, "RPBE": -20.0, "spread": 3.5}}}, "Si": {"set mainly, in r²SCAN at 300 °C, by the": "Si antisite with a vacancy", "activation energy, eV": {"r²SCAN": 2.1, "PBEsol": 2.5, "RPBE": 1.97, "spread": "0.53 eV, or 24% of their mean size"}, "r²SCAN prefactor, cm²/s": 7e-07, "r²SCAN activation volume, in atoms' volumes": 0.97, "log10 of D, in cm²/s": {"100 °C": {"r²SCAN": -34.6, "PBEsol": -39.6, "RPBE": -32.7, "spread": 6.9}, "300 °C": {"r²SCAN": -24.7, "PBEsol": -27.8, "RPBE": -23.4, "spread": 4.4}, "400 °C": {"r²SCAN": -21.9, "PBEsol": -24.6, "RPBE": -20.9, "spread": 3.7}}}, "whole formula units": {"set mainly, in r²SCAN at 300 °C, by the": "Ru vacancy", "activation energy, eV": {"r²SCAN": 2.62, "PBEsol": 2.82, "RPBE": 2.39, "spread": "0.43 eV, or 17% of their mean size"}, "r²SCAN prefactor, cm²/s": 0.003, "r²SCAN activation volume, in atoms' volumes": 0.85, "log10 of D, in cm²/s": {"100 °C": {"r²SCAN": -37.9, "PBEsol": -41.6, "RPBE": -35.3, "spread": 6.3}, "300 °C": {"r²SCAN": -25.5, "PBEsol": -28.0, "RPBE": -23.8, "spread": 4.2}, "400 °C": {"r²SCAN": -22.1, "PBEsol": -24.4, "RPBE": -20.8, "spread": 3.6}}}}, "along c": {"each carrier's activation energy at its limiting saddle, eV": {"Ru vacancy": {"r²SCAN": 2.89, "PBEsol": 3.31, "RPBE": 2.71}, "Si vacancy": {"r²SCAN": 5.81, "PBEsol": 5.85, "RPBE": 5.37}, "Ru antisite with a vacancy": {"r²SCAN": 8.69, "PBEsol": 8.9, "RPBE": 8.12}, "Si antisite with a vacancy": {"r²SCAN": 2.33, "PBEsol": 2.69, "RPBE": 2.19}, "divacancy": {"r²SCAN": 5.96, "PBEsol": 6.17, "RPBE": 5.49}, "Ru interstitial": {"r²SCAN": 4.92, "PBEsol": 5.17, "RPBE": 4.62}, "Si interstitial": {"r²SCAN": 3.19, "PBEsol": 3.34, "RPBE": 2.98}}, "Ru": {"set mainly, in r²SCAN at 300 °C, by the": "Si antisite with a vacancy", "activation energy, eV": {"r²SCAN": 2.31, "PBEsol": 2.67, "RPBE": 2.16, "spread": "0.51 eV, or 21% of their mean size"}, "r²SCAN prefactor, cm²/s": 3e-05, "r²SCAN activation volume, in atoms' volumes": 0.89, "log10 of D, in cm²/s": {"100 °C": {"r²SCAN": -35.7, "PBEsol": -40.6, "RPBE": -33.8, "spread": 6.8}, "300 °C": {"r²SCAN": -24.8, "PBEsol": -27.9, "RPBE": -23.5, "spread": 4.4}, "400 °C": {"r²SCAN": -21.8, "PBEsol": -24.5, "RPBE": -20.7, "spread": 3.8}}}, "Si": {"set mainly, in r²SCAN at 300 °C, by the": "Si antisite with a vacancy", "activation energy, eV": {"r²SCAN": 2.3, "PBEsol": 2.67, "RPBE": 2.16, "spread": "0.51 eV, or 21% of their mean size"}, "r²SCAN prefactor, cm²/s": 1e-05, "r²SCAN activation volume, in atoms' volumes": 0.89, "log10 of D, in cm²/s": {"100 °C": {"r²SCAN": -36.0, "PBEsol": -40.9, "RPBE": -34.1, "spread": 6.8}, "300 °C": {"r²SCAN": -25.1, "PBEsol": -28.2, "RPBE": -23.8, "spread": 4.4}, "400 °C": {"r²SCAN": -22.1, "PBEsol": -24.8, "RPBE": -21.0, "spread": 3.8}}}, "whole formula units": {"set mainly, in r²SCAN at 300 °C, by the": "Ru vacancy", "activation energy, eV": {"r²SCAN": 2.86, "PBEsol": 3.3, "RPBE": 2.69, "spread": "0.62 eV, or 21% of their mean size"}, "r²SCAN prefactor, cm²/s": 0.004, "r²SCAN activation volume, in atoms' volumes": 0.94, "log10 of D, in cm²/s": {"100 °C": {"r²SCAN": -41.1, "PBEsol": -46.7, "RPBE": -38.9, "spread": 7.8}, "300 °C": {"r²SCAN": -27.5, "PBEsol": -31.1, "RPBE": -26.2, "spread": 4.9}, "400 °C": {"r²SCAN": -23.8, "PBEsol": -26.8, "RPBE": -22.7, "spread": 4.1}}}}}}, "for reference, copper, calculated alike": {"set mainly, in r²SCAN at 300 °C, by the": "Cu vacancy", "activation energy, eV": {"r²SCAN": 1.96, "PBEsol": 2.07, "RPBE": 1.68, "spread": "0.39 eV, or 20% of their mean size"}, "r²SCAN prefactor, cm²/s": 0.05, "r²SCAN activation volume, in atoms' volumes": 0.83, "log10 of D, in cm²/s": {"100 °C": {"r²SCAN": -27.8, "PBEsol": -29.3, "RPBE": -24.1, "spread": 5.2}, "300 °C": {"r²SCAN": -18.6, "PBEsol": -19.5, "RPBE": -16.1, "spread": 3.4}, "400 °C": {"r²SCAN": -16.0, "PBEsol": -16.8, "RPBE": -13.9, "spread": 2.9}}}, "doubts": ["Some of these results are doubtful; see the notes after them."], "notes_on_the_results": {"doubts": ["For the Ru antisite with a vacancy: The potential's search left paths untried or unsettled that might be lower.", "For the Si antisite with a vacancy: The potential's search left paths untried or unsettled that might be lower.", "For the divacancy: The potential's search left paths untried or unsettled that might be lower.", "For the Si interstitial: The potential's search left paths untried or unsettled that might be lower along a."]}}